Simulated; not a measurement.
{"series": "added HX (3.4 per nm², or 6 for each (1×1) cell of the unreconstructed face), on hydroxylated bixbyite In₂O₃(111), with 3.4 bridging OH per nm²", "what_changes": "the halogen X", "about": "These values are gathered from the members' own records, and the series may have further members that aren't given here. A pair of members is compared in the methods that have both. The methods disagree on it if two put it in opposite orders, each by more than any stated margin, and it's otherwise too close to tell if one is within that margin. Signs are counted likewise. A percentage is null where the mean size is within the margin. Agreement between methods doesn't show that they're right.", "quantities": [{"quantity": "the mean energy of HX(g) → HX(surface, split or whole), in eV", "methods_and_checks": ["r²SCAN+rVV10, on the lowest structures that a search on learned potentials and DFT's relaxations found. A mean or a change counts from the starting surface. RPBE, rev-vdW-DF2 and HSE06 are single points on the r²SCAN+rVV10 structures and lattice, and of those only rev-vdW-DF2 has dispersion. The cell keeps the untreated lattice, so a modified layer can be strained. Energies have no zero-point, thermal or spin–orbit terms, and none is a barrier. These values haven't been checked against measurements."], "members": [{"member": "F", "note": "Back bonds broken in the cell: 3 (3 of them to the starting surface's bridging OH, NHₓ or F). Added atoms that lie beneath a neighbour, other than H on N, O or a halogen: 0. Still whole: 0 of the 6 HF. Formed, and still on the surface: 3 H₂O (3 bonded to an atom of the surface).", "r²SCAN+rVV10": -1.54, "RPBE": -0.86, "rev-vdW-DF2": -1.27, "HSE06": -1.31}, {"member": "Cl", "note": "Back bonds broken in the cell: 4 (4 of them to the starting surface's bridging OH, NHₓ or F). Added atoms that lie beneath a neighbour, other than H on N, O or a halogen: 0. Still whole: 0 of the 6 HCl. New bonds among the surface's own atoms: 1 In–O. Formed, and still on the surface: 3 H₂O (3 bonded to an atom of the surface).", "r²SCAN+rVV10": -1.75, "RPBE": -0.94, "rev-vdW-DF2": -1.48, "HSE06": -1.48}], "agreement": {"margin": 0.03, "all methods": {"on_each_member's_sign": {"agree": 2, "disagree": 0}, "on_each_pair's_order": {"agree": 1, "disagree": 0}}, "RPBE against r²SCAN+rVV10": {"on_each_member's_sign": {"agree": 2, "disagree": 0}, "on_each_pair's_order": {"agree": 1, "disagree": 0}, "mean_difference": 0.745, "mean_absolute_difference_as_percent_of_the_mean_size": 45.3, "mean_absolute_difference_in_changes_between_members_as_percent_of_their_mean_size": 61.9}, "rev-vdW-DF2 against r²SCAN+rVV10": {"on_each_member's_sign": {"agree": 2, "disagree": 0}, "on_each_pair's_order": {"agree": 1, "disagree": 0}, "mean_difference": 0.27, "mean_absolute_difference_as_percent_of_the_mean_size": 16.4, "mean_absolute_difference_in_changes_between_members_as_percent_of_their_mean_size": 0.0}, "HSE06 against r²SCAN+rVV10": {"on_each_member's_sign": {"agree": 2, "disagree": 0}, "on_each_pair's_order": {"agree": 1, "disagree": 0}, "mean_difference": 0.25, "mean_absolute_difference_as_percent_of_the_mean_size": 15.2, "mean_absolute_difference_in_changes_between_members_as_percent_of_their_mean_size": 19.0}}}, {"quantity": "the rise of the vacuum level over the slab's inside, in eV", "methods_and_checks": ["r²SCAN+rVV10, on the lowest structures that a search on learned potentials and DFT's relaxations found. A mean or a change counts from the starting surface. RPBE, rev-vdW-DF2 and HSE06 are single points on the r²SCAN+rVV10 structures and lattice, and of those only rev-vdW-DF2 has dispersion. The cell keeps the untreated lattice, so a modified layer can be strained. Energies have no zero-point, thermal or spin–orbit terms, and none is a barrier. These values haven't been checked against measurements. A rebuilt layer's shift of levels depends on the structure that its search ended in, which all the methods share. In 76 such layers a second search moved it by a mean 22% (0.24 eV) in r²SCAN+rVV10, and by up to 2 eV, with a change of sign. It moved 78 plain overlayers' shifts by a mean 4%, and seven of those by 0.05 to 0.5 eV."], "members": [{"member": "F", "r²SCAN+rVV10": 1.58, "RPBE": 1.53, "rev-vdW-DF2": 1.5, "HSE06": 1.65}, {"member": "Cl", "r²SCAN+rVV10": 1.56, "RPBE": 1.53, "rev-vdW-DF2": 1.45, "HSE06": 1.63}], "agreement": {"margin": 0.03, "all methods": {"on_each_member's_sign": {"agree": 2, "disagree": 0}, "on_each_pair's_order": {"agree": 0, "disagree": 0, "too_close_to_tell": 1}}, "RPBE against r²SCAN+rVV10": {"on_each_member's_sign": {"agree": 2, "disagree": 0}, "on_each_pair's_order": {"agree": 0, "disagree": 0, "too_close_to_tell": 1}, "mean_difference": -0.04, "mean_absolute_difference_as_percent_of_the_mean_size": 2.5, "mean_absolute_difference_in_changes_between_members_as_percent_of_their_mean_size": null}, "rev-vdW-DF2 against r²SCAN+rVV10": {"on_each_member's_sign": {"agree": 2, "disagree": 0}, "on_each_pair's_order": {"agree": 0, "disagree": 0, "too_close_to_tell": 1}, "mean_difference": -0.095, "mean_absolute_difference_as_percent_of_the_mean_size": 6.1, "mean_absolute_difference_in_changes_between_members_as_percent_of_their_mean_size": null}, "HSE06 against r²SCAN+rVV10": {"on_each_member's_sign": {"agree": 2, "disagree": 0}, "on_each_pair's_order": {"agree": 0, "disagree": 0, "too_close_to_tell": 1}, "mean_difference": 0.07, "mean_absolute_difference_as_percent_of_the_mean_size": 4.5, "mean_absolute_difference_in_changes_between_members_as_percent_of_their_mean_size": null}}}, {"quantity": "the energy to take off InX₃(g), in eV", "methods_and_checks": ["r²SCAN+rVV10. Each value is one local removal from the lowest structure that a search found, with ligands from within 5 Å. What stays behind was only relaxed, so a value is an upper bound, and can jump by several eV between members with the atom that was within reach and how well its hole heals. All the methods share those structures, so their agreement doesn't make such a jump a trend in etching. None has been checked against a measurement. RPBE, rev-vdW-DF2 and HSE06 are single points on the r²SCAN+rVV10 structures and lattice, and of those only rev-vdW-DF2 has dispersion. The cell keeps the untreated lattice, so a modified layer can be strained. Energies have no zero-point, thermal or spin–orbit terms, and none is a barrier."], "members": [{"member": "F", "note": "Bonds cut: 6 In–O and 3 In–F. It had none of its 3 ligands, and took 3 from other atoms.", "r²SCAN+rVV10": 6.3, "RPBE": 3.12, "rev-vdW-DF2": 5.11, "HSE06": 5.08}, {"member": "Cl", "note": "Bonds cut: 5 In–O and 2 In–Cl. It had 1 of its 3 ligands, and took 2 from other atoms.", "r²SCAN+rVV10": 4.37, "RPBE": 1.39, "rev-vdW-DF2": 3.47, "HSE06": 2.95}], "agreement": {"margin": 0.03, "all methods": {"on_each_member's_sign": {"agree": 2, "disagree": 0}, "on_each_pair's_order": {"agree": 1, "disagree": 0}}, "RPBE against r²SCAN+rVV10": {"on_each_member's_sign": {"agree": 2, "disagree": 0}, "on_each_pair's_order": {"agree": 1, "disagree": 0}, "mean_difference": -3.08, "mean_absolute_difference_as_percent_of_the_mean_size": 57.7, "mean_absolute_difference_in_changes_between_members_as_percent_of_their_mean_size": 10.4}, "rev-vdW-DF2 against r²SCAN+rVV10": {"on_each_member's_sign": {"agree": 2, "disagree": 0}, "on_each_pair's_order": {"agree": 1, "disagree": 0}, "mean_difference": -1.04, "mean_absolute_difference_as_percent_of_the_mean_size": 19.6, "mean_absolute_difference_in_changes_between_members_as_percent_of_their_mean_size": 15.0}, "HSE06 against r²SCAN+rVV10": {"on_each_member's_sign": {"agree": 2, "disagree": 0}, "on_each_pair's_order": {"agree": 1, "disagree": 0}, "mean_difference": -1.32, "mean_absolute_difference_as_percent_of_the_mean_size": 24.7, "mean_absolute_difference_in_changes_between_members_as_percent_of_their_mean_size": 10.4}}}, {"quantity": "the energy to take off H₂O(g), in eV", "methods_and_checks": ["r²SCAN+rVV10. Each value is one local removal from the lowest structure that a search found, with ligands from within 5 Å. What stays behind was only relaxed, so a value is an upper bound, and can jump by several eV between members with the atom that was within reach and how well its hole heals. All the methods share those structures, so their agreement doesn't make such a jump a trend in etching. None has been checked against a measurement. RPBE, rev-vdW-DF2 and HSE06 are single points on the r²SCAN+rVV10 structures and lattice, and of those only rev-vdW-DF2 has dispersion. The cell keeps the untreated lattice, so a modified layer can be strained. Energies have no zero-point, thermal or spin–orbit terms, and none is a barrier."], "members": [{"member": "F", "note": "Bonds cut: 1 In–O. It had 2 of its 2 ligands already.", "r²SCAN+rVV10": 1.48, "RPBE": 0.74, "rev-vdW-DF2": 1.27, "HSE06": 1.23}, {"member": "Cl", "note": "Bonds cut: 1 In–O. It had 2 of its 2 ligands already.", "r²SCAN+rVV10": 0.9, "RPBE": 0.31, "rev-vdW-DF2": 0.74, "HSE06": 0.69}], "agreement": {"margin": 0.03, "all methods": {"on_each_member's_sign": {"agree": 2, "disagree": 0}, "on_each_pair's_order": {"agree": 1, "disagree": 0}}, "RPBE against r²SCAN+rVV10": {"on_each_member's_sign": {"agree": 2, "disagree": 0}, "on_each_pair's_order": {"agree": 1, "disagree": 0}, "mean_difference": -0.665, "mean_absolute_difference_as_percent_of_the_mean_size": 55.9, "mean_absolute_difference_in_changes_between_members_as_percent_of_their_mean_size": 25.9}, "rev-vdW-DF2 against r²SCAN+rVV10": {"on_each_member's_sign": {"agree": 2, "disagree": 0}, "on_each_pair's_order": {"agree": 1, "disagree": 0}, "mean_difference": -0.185, "mean_absolute_difference_as_percent_of_the_mean_size": 15.5, "mean_absolute_difference_in_changes_between_members_as_percent_of_their_mean_size": 8.6}, "HSE06 against r²SCAN+rVV10": {"on_each_member's_sign": {"agree": 2, "disagree": 0}, "on_each_pair's_order": {"agree": 1, "disagree": 0}, "mean_difference": -0.23, "mean_absolute_difference_as_percent_of_the_mean_size": 19.3, "mean_absolute_difference_in_changes_between_members_as_percent_of_their_mean_size": 6.9}}}]}